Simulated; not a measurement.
{"series": "On bare α-Al₂O₃(0001), one Al atom takes 3 Cl and then one CH₃CN after another", "what_changes": "their number", "about": "These values are gathered from the members' own records, and the series may have further members that aren't given here. A pair of members is compared in the methods that have both. The methods disagree on it if two put it in opposite orders, each by more than any stated margin, and it's otherwise too close to tell if one is within that margin. Signs are counted likewise. A percentage is null where the mean size is within the margin. Agreement between methods doesn't show that they're right.", "quantities": [{"quantity": "the energy to take up the last ligand, in eV", "methods_and_checks": ["A model of a step in thermal atomic layer etching. Materials and reagents are varied systematically, so this pair needn't be a known or workable etch. Each value is the energy of its equation's right side less the left, so a large positive one is a very unfavourable step. What isn't in square brackets is a gas. Each gas is the one written molecule, though some would condense or form dimers, as those of Al and Ga do strongly. Plane-wave PAW DFT, with no zero-point terms. Learned potentials proposed the structures, r²SCAN+rVV10 converged them, and any other method is a single point on those. RPBE has no dispersion term, so can put a state that dispersion binds, as it does a large adsorbed molecule, far too high. This sort of step hasn't been checked against measurements on surfaces. With two or more ligands on the atom, one search alone can miss a far lower form. "], "members": [{"member": "1", "note": "[Al with 3 Cl, 3 H] + CH₃CN → [Al with 3 Cl and 1 CH₃CN, 3 H]. With 3 Cl, the Al atom has moved 5.6 Å from its site. With 3 Cl and 1 CH₃CN, the Al atom has moved 4.5 Å from its site, and is already partly removed. With 3 Cl and 1 CH₃CN, a ligand is mainly bonded to a neighbouring Al atom. In r²SCAN+rVV10 the last CH₃CN's uptake costs energy. Only forms that hold it on this Al atom were counted, so that state may be a forced one, whose energy includes the cost of opening the site, or a lower form was missed. The bonds that tie the atom to the surface fall from 3 to 1. By a learned potential, the surface with 3 Cl and 1 CH₃CN on its Al atom and 3 H on its O atoms is metastable by about 2.8 eV.", "r²SCAN+rVV10": 1.42, "HSE06-D3(BJ)": 1.39, "rev-vdW-DF2": 1.42, "RPBE": 1.93, "ωB97M-V": 1.48}, {"member": "2", "note": "[Al with 3 Cl and 1 CH₃CN, 3 H] + CH₃CN → [Al with 3 Cl and 2 CH₃CN, 3 H]. With 3 Cl and 1 CH₃CN, the Al atom has moved 4.5 Å from its site, and is already partly removed. With 3 Cl and 1 CH₃CN, a ligand is mainly bonded to a neighbouring Al atom. In r²SCAN+rVV10 the first CH₃CN's uptake costs 1.42 eV. So the state with one may be a forced one, or have a lower form, which makes the second's uptake look stronger. With 3 Cl and 2 CH₃CN, the Al atom has moved 7.0 Å from its site, and is already partly removed. By a learned potential, the surface with 3 Cl and 2 CH₃CN on its Al atom and 3 H on its O atoms is metastable by about 2.9 eV. Its own record lists a doubt.", "r²SCAN+rVV10": -0.69, "HSE06-D3(BJ)": -0.73, "rev-vdW-DF2": -0.55, "RPBE": -0.06, "ωB97M-V": -0.59}], "agreement": {"margin": 0.03, "all methods but RPBE": {"on_each_member's_sign": {"agree": 2, "disagree": 0}, "on_each_pair's_order": {"agree": 1, "disagree": 0}}, "all methods": {"on_each_member's_sign": {"agree": 2, "disagree": 0}, "on_each_pair's_order": {"agree": 1, "disagree": 0}}, "HSE06-D3(BJ) against r²SCAN+rVV10": {"on_each_member's_sign": {"agree": 2, "disagree": 0}, "on_each_pair's_order": {"agree": 1, "disagree": 0}, "mean_difference": -0.035, "mean_absolute_difference_as_percent_of_the_mean_size": 3.3, "mean_absolute_difference_in_changes_between_members_as_percent_of_their_mean_size": 0.5}, "rev-vdW-DF2 against r²SCAN+rVV10": {"on_each_member's_sign": {"agree": 2, "disagree": 0}, "on_each_pair's_order": {"agree": 1, "disagree": 0}, "mean_difference": 0.07, "mean_absolute_difference_as_percent_of_the_mean_size": 6.6, "mean_absolute_difference_in_changes_between_members_as_percent_of_their_mean_size": 6.6}, "ωB97M-V against r²SCAN+rVV10": {"on_each_member's_sign": {"agree": 2, "disagree": 0}, "on_each_pair's_order": {"agree": 1, "disagree": 0}, "mean_difference": 0.08, "mean_absolute_difference_as_percent_of_the_mean_size": 7.6, "mean_absolute_difference_in_changes_between_members_as_percent_of_their_mean_size": 1.9}, "RPBE against r²SCAN+rVV10": {"on_each_member's_sign": {"agree": 2, "disagree": 0}, "on_each_pair's_order": {"agree": 1, "disagree": 0}, "mean_difference": 0.57, "mean_absolute_difference_as_percent_of_the_mean_size": 54.0, "mean_absolute_difference_in_changes_between_members_as_percent_of_their_mean_size": 5.7}}}, {"quantity": "the energy for the atom to leave with its ligands, in eV", "methods_and_checks": ["A model of a step in thermal atomic layer etching. Materials and reagents are varied systematically, so this pair needn't be a known or workable etch. Each value is the energy of its equation's right side less the left, so a large positive one is a very unfavourable step. What isn't in square brackets is a gas. Each gas is the one written molecule, though some would condense or form dimers, as those of Al and Ga do strongly. Plane-wave PAW DFT, with no zero-point terms. Learned potentials proposed the structures, r²SCAN+rVV10 converged them, and any other method is a single point on those. RPBE has no dispersion term, so can put a state that dispersion binds, as it does a large adsorbed molecule, far too high. This sort of step hasn't been checked against measurements on surfaces. With two or more ligands on the atom, one search alone can miss a far lower form. "], "members": [{"member": "1", "note": "[Al with 3 Cl and 1 CH₃CN, 3 H] → [vacancy, 3 H] + AlCl₃(CH₃CN). With 3 Cl and 1 CH₃CN, the Al atom has moved 4.5 Å from its site, and is already partly removed. With 3 Cl and 1 CH₃CN, a ligand is mainly bonded to a neighbouring Al atom. In r²SCAN+rVV10 the last CH₃CN's uptake costs energy. Only forms that hold it on this Al atom were counted, so that state may be a forced one, whose energy includes the cost of opening the site, or a lower form was missed. The bonds that tie the atom to the surface fall from 3 to 1. By a learned potential, the surface with 3 Cl and 1 CH₃CN on its Al atom and 3 H on its O atoms is metastable by about 2.8 eV.", "r²SCAN+rVV10": 2.9, "HSE06-D3(BJ)": 3.15, "rev-vdW-DF2": 2.63, "RPBE": 1.18, "ωB97M-V": 2.9}, {"member": "2", "note": "[Al with 3 Cl and 2 CH₃CN, 3 H] → [vacancy, 3 H] + AlCl₃(CH₃CN)₂. With 3 Cl and 2 CH₃CN, the Al atom has moved 7.0 Å from its site, and is already partly removed. By a learned potential, the surface with 3 Cl and 2 CH₃CN on its Al atom and 3 H on its O atoms is metastable by about 2.9 eV. Its own record lists a doubt.", "r²SCAN+rVV10": 3.17, "HSE06-D3(BJ)": 3.48, "rev-vdW-DF2": 2.81, "RPBE": 1.14, "ωB97M-V": 3.11}], "agreement": {"margin": 0.03, "all methods but RPBE": {"on_each_member's_sign": {"agree": 2, "disagree": 0}, "on_each_pair's_order": {"agree": 1, "disagree": 0}}, "all methods": {"on_each_member's_sign": {"agree": 2, "disagree": 0}, "on_each_pair's_order": {"agree": 0, "disagree": 1}}, "HSE06-D3(BJ) against r²SCAN+rVV10": {"on_each_member's_sign": {"agree": 2, "disagree": 0}, "on_each_pair's_order": {"agree": 1, "disagree": 0}, "mean_difference": 0.28, "mean_absolute_difference_as_percent_of_the_mean_size": 9.2, "mean_absolute_difference_in_changes_between_members_as_percent_of_their_mean_size": 22.2}, "rev-vdW-DF2 against r²SCAN+rVV10": {"on_each_member's_sign": {"agree": 2, "disagree": 0}, "on_each_pair's_order": {"agree": 1, "disagree": 0}, "mean_difference": -0.315, "mean_absolute_difference_as_percent_of_the_mean_size": 10.4, "mean_absolute_difference_in_changes_between_members_as_percent_of_their_mean_size": 33.3}, "ωB97M-V against r²SCAN+rVV10": {"on_each_member's_sign": {"agree": 2, "disagree": 0}, "on_each_pair's_order": {"agree": 1, "disagree": 0}, "mean_difference": -0.03, "mean_absolute_difference_as_percent_of_the_mean_size": 1.0, "mean_absolute_difference_in_changes_between_members_as_percent_of_their_mean_size": 22.2}, "RPBE against r²SCAN+rVV10": {"on_each_member's_sign": {"agree": 2, "disagree": 0}, "on_each_pair's_order": {"agree": 0, "disagree": 1}, "mean_difference": -1.88, "mean_absolute_difference_as_percent_of_the_mean_size": 61.8, "mean_absolute_difference_in_changes_between_members_as_percent_of_their_mean_size": 114.8}}}, {"quantity": "the energy of the whole removal from this site, in eV", "methods_and_checks": ["A model of a step in thermal atomic layer etching. Materials and reagents are varied systematically, so this pair needn't be a known or workable etch. Each value is the energy of its equation's right side less the left, so a large positive one is a very unfavourable step. What isn't in square brackets is a gas. Each gas is the one written molecule, though some would condense or form dimers, as those of Al and Ga do strongly. Plane-wave PAW DFT, with no zero-point terms. Learned potentials proposed the structures, r²SCAN+rVV10 converged them, and any other method is a single point on those. RPBE has no dispersion term, so can put a state that dispersion binds, as it does a large adsorbed molecule, far too high. This sort of step hasn't been checked against measurements on surfaces. With two or more ligands on the atom, one search alone can miss a far lower form. "], "members": [{"member": "1", "note": "[surface] + 3 HCl + CH₃CN → [vacancy, 3 H] + AlCl₃(CH₃CN).", "r²SCAN+rVV10": -2.7, "HSE06-D3(BJ)": -2.5, "rev-vdW-DF2": -2.4, "RPBE": -2.22, "ωB97M-V": -2.48}, {"member": "2", "note": "[surface] + 3 HCl + 2 CH₃CN → [vacancy, 3 H] + AlCl₃(CH₃CN)₂. Its own record lists a doubt.", "r²SCAN+rVV10": -3.13, "HSE06-D3(BJ)": -2.89, "rev-vdW-DF2": -2.77, "RPBE": -2.31, "ωB97M-V": -2.86}], "agreement": {"margin": 0.03, "all methods but RPBE": {"on_each_member's_sign": {"agree": 2, "disagree": 0}, "on_each_pair's_order": {"agree": 1, "disagree": 0}}, "all methods": {"on_each_member's_sign": {"agree": 2, "disagree": 0}, "on_each_pair's_order": {"agree": 1, "disagree": 0}}, "HSE06-D3(BJ) against r²SCAN+rVV10": {"on_each_member's_sign": {"agree": 2, "disagree": 0}, "on_each_pair's_order": {"agree": 1, "disagree": 0}, "mean_difference": 0.22, "mean_absolute_difference_as_percent_of_the_mean_size": 7.5, "mean_absolute_difference_in_changes_between_members_as_percent_of_their_mean_size": 9.3}, "rev-vdW-DF2 against r²SCAN+rVV10": {"on_each_member's_sign": {"agree": 2, "disagree": 0}, "on_each_pair's_order": {"agree": 1, "disagree": 0}, "mean_difference": 0.33, "mean_absolute_difference_as_percent_of_the_mean_size": 11.3, "mean_absolute_difference_in_changes_between_members_as_percent_of_their_mean_size": 14.0}, "ωB97M-V against r²SCAN+rVV10": {"on_each_member's_sign": {"agree": 2, "disagree": 0}, "on_each_pair's_order": {"agree": 1, "disagree": 0}, "mean_difference": 0.245, "mean_absolute_difference_as_percent_of_the_mean_size": 8.4, "mean_absolute_difference_in_changes_between_members_as_percent_of_their_mean_size": 11.6}, "RPBE against r²SCAN+rVV10": {"on_each_member's_sign": {"agree": 2, "disagree": 0}, "on_each_pair's_order": {"agree": 1, "disagree": 0}, "mean_difference": 0.65, "mean_absolute_difference_as_percent_of_the_mean_size": 22.3, "mean_absolute_difference_in_changes_between_members_as_percent_of_their_mean_size": 79.1}}}, {"quantity": "the energy of the whole removal from the bulk crystal, in eV", "methods_and_checks": ["A model of a step in thermal atomic layer etching. Materials and reagents are varied systematically, so this pair needn't be a known or workable etch. Each value is the energy of its equation's right side less the left, so a large positive one is a very unfavourable step. What isn't in square brackets is a gas. Each gas is the one written molecule, though some would condense or form dimers, as those of Al and Ga do strongly. Plane-wave PAW DFT, with no zero-point terms. Learned potentials proposed the structures, r²SCAN+rVV10 converged them, and any other method is a single point on those. RPBE has no dispersion term, so can put a state that dispersion binds, as it does a large adsorbed molecule, far too high. This sort of step hasn't been checked against measurements on surfaces. With two or more ligands on the atom, one search alone can miss a far lower form. "], "members": [{"member": "1", "note": "[Al's share of the crystal] + 3 HCl + CH₃CN → AlCl₃(CH₃CN) + 1.5 H₂O.", "r²SCAN+rVV10": 0.22, "HSE06-D3(BJ)": 0.27, "rev-vdW-DF2": 0.16, "RPBE": -0.51, "ωB97M-V": 0.36}, {"member": "2", "note": "[Al's share of the crystal] + 3 HCl + 2 CH₃CN → AlCl₃(CH₃CN)₂ + 1.5 H₂O. Its own record lists a doubt.", "r²SCAN+rVV10": -0.21, "HSE06-D3(BJ)": -0.13, "rev-vdW-DF2": -0.21, "RPBE": -0.6, "ωB97M-V": -0.02}], "agreement": {"margin": 0.03, "all methods but RPBE": {"on_each_member's_sign": {"agree": 1, "disagree": 0, "too_close_to_tell": 1}, "on_each_pair's_order": {"agree": 1, "disagree": 0}}, "all methods": {"on_each_member's_sign": {"agree": 0, "disagree": 1, "too_close_to_tell": 1}, "on_each_pair's_order": {"agree": 1, "disagree": 0}}, "HSE06-D3(BJ) against r²SCAN+rVV10": {"on_each_member's_sign": {"agree": 2, "disagree": 0}, "on_each_pair's_order": {"agree": 1, "disagree": 0}, "mean_difference": 0.065, "mean_absolute_difference_as_percent_of_the_mean_size": 30.2, "mean_absolute_difference_in_changes_between_members_as_percent_of_their_mean_size": 7.0}, "rev-vdW-DF2 against r²SCAN+rVV10": {"on_each_member's_sign": {"agree": 2, "disagree": 0}, "on_each_pair's_order": {"agree": 1, "disagree": 0}, "mean_difference": -0.03, "mean_absolute_difference_as_percent_of_the_mean_size": 14.0, "mean_absolute_difference_in_changes_between_members_as_percent_of_their_mean_size": 14.0}, "ωB97M-V against r²SCAN+rVV10": {"on_each_member's_sign": {"agree": 1, "disagree": 0, "too_close_to_tell": 1}, "on_each_pair's_order": {"agree": 1, "disagree": 0}, "mean_difference": 0.165, "mean_absolute_difference_as_percent_of_the_mean_size": 76.7, "mean_absolute_difference_in_changes_between_members_as_percent_of_their_mean_size": 11.6}, "RPBE against r²SCAN+rVV10": {"on_each_member's_sign": {"agree": 1, "disagree": 1}, "on_each_pair's_order": {"agree": 1, "disagree": 0}, "mean_difference": -0.56, "mean_absolute_difference_as_percent_of_the_mean_size": 260.5, "mean_absolute_difference_in_changes_between_members_as_percent_of_their_mean_size": 79.1}}}]}